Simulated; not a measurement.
{"material": "Pbcn Rh₂O₃(100) on C222₁ Y₃TaO₇(010)", "family": "junctions of semiconductors and insulators", "design": {"substrate": "Y3TaO7", "film": "Rh2O3", "fit": 1}, "method": "One abrupt interface between two stoichiometric slabs in vacuum, at 0 K, with the film strained to the substrate. Indices are on the axes of each space group's standard setting. Each crystal was relaxed beforehand in r²SCAN+rVV10 in VASP. The learned potential PET-MAD ranked its faces and endings, and with D3 chose the arrangement, and but for magnetic metals and some other magnets set the film's thinning and inner displacements and each slab's far face, which DFT holds as they are. r²SCAN+rVV10 in our DFT code (PAW, 480 eV, dipole correction) relaxed up to 6 Å on each side of the interface, and the same atoms of each slab alone, for up to three pairs of endings. The values are those of the pair with the highest work of separation less the cost of its two cuts, which is the potential's less what the bare slabs gain in DFT. Band edges are those of the unstrained bulk crystals in HSE06, plus any spin–orbit shift from r²SCAN in VASP, lined up by the atoms' potentials in each slab's middle, and followed to the interface along any field there.", "check_against_measurements": {"summary": "The valence offsets were compared with published measurements on 103 pairs, whatever face was measured, and the conduction offsets on 40, many of them derived from measured gaps. They were 0.91 and 0.93 eV off (root mean square). Half of the valence offsets were within 0.38 eV, but 19 missed by over 1 eV, and the worst by 3.9 eV. Sorted afterwards, those with a face that is said to be made neutral by a partly filled plane, or with a warning of a field, did no better than predicting no change, and those with a gap of over 6 eV were about 1.2 eV off. The work and the dipole are unchecked. About a fifth of the library was added after this comparison: most of its magnets, ordered alloys and semimetals, every crystal of over 24 atoms, and those with Pr, Nd or a noble gas.", "properties": {"valence offset": {"bar": "missed, with a mean error in a change of 0.92 eV, against a bar of 0.35 and 1.76 for predicting no change", "least_change_taken_as_resolved": "0.95 eV"}, "conduction offset": {"bar": "missed, with a mean error in a change of 0.70 eV, against a bar of 0.35 and 1.42 for predicting no change", "least_change_taken_as_resolved": "0.95 eV"}}}, "warnings": ["Nothing tests how far the two crystals would react in time, or whether this interface could be grown. Other faces, endings or oxygen contents can give very different values."], "caution": "Some of these results are doubtful; see the notes after them.", "substrate": {"formula": "Y3TaO7", "space_group": "C222_1", "lattice_lengths_A": [7.451, 10.467, 7.424], "face": "(010)", "cells_in_the_ending": 1, "outer_planes_before_relaxing": "O, Y₂ at 1.3 Å, O₅ at 2.5 Å (the cut goes through a plane of O₆, and leaves it partly filled, with O)", "on_the_relaxed_bare_face": "each element's outermost atom lies at a depth of 0.0 Å for O, 1.3 Å for Y and 3.5 Å for Ta", "hse06_gap_eV": 5.07, "r2scan_rvv10_gap_without_spin_orbit_coupling_eV": 4.06, "spin_orbit_coupling_included": true, "bare_ionisation_energy_eV": 7.04, "bare_electron_affinity_eV": 1.97}, "film": {"formula": "Rh2O3", "space_group": "Pbcn", "lattice_lengths_A": [7.244, 5.177, 5.38], "face": "(100)", "cells_in_the_ending": 1, "outer_planes_before_relaxing": "O₂, Rh₂ at 0.3 Å, O₂ at 1.1 Å, Rh₂ at 1.9 Å", "on_the_relaxed_bare_face": "each element's outermost atom lies at a depth of 0.0 Å for O and 0.3 Å for Rh", "note": "The lattice lengths are the unstrained crystal's, and the bare levels the strained film's.", "hse06_gap_eV": 2.56, "r2scan_rvv10_gap_without_spin_orbit_coupling_eV": 0.99, "spin_orbit_coupling_included": true, "bare_ionisation_energy_eV": 6.07, "bare_electron_affinity_eV": 3.5}, "fit": "2 cells of Rh₂O₃(100) on 1 of Y₃TaO₇(010), with [01-1] along [001], in 55.3 Å² and 228 atoms; the film is strained by +1.6% and −2.2% in the plane and +0.5% along its normal", "values": {"valence_offset_eV": 0.31, "conduction_offset_eV": -2.19, "work_of_separation_J_per_m2": 1.42, "shortest_distance_across_A": 1.94, "interface_dipole_eV": -0.66, "alignment": "straddling (type I), with the lower conduction edge in Rh₂O₃ and the higher valence edge in Rh₂O₃"}, "standard_errors": {}, "definitions": {"valence_offset_eV": "The film's valence edge less the substrate's.", "conduction_offset_eV": "The film's conduction edge less the substrate's.", "work_of_separation_J_per_m2": "The energy to part the interface into two relaxed slabs, with the film still strained.", "shortest_distance_across_A": "The shortest distance between an atom of the substrate and one of the film.", "interface_dipole_eV": "How far joining raises the film's levels against the substrate's, from where a common vacuum level puts them."}, "search": ["the learned potential PET-MAD, with D3's dispersion, relaxed 32 placings, and has a work of separation of 1.48 J/m² for this one", "Y₃TaO₇ ends, before relaxing and in one cell of its face, in O, Y₂ at 1.3 Å, O₅ at 2.5 Å (the cut goes through a plane of O₆, and leaves it partly filled, with O)", "Rh₂O₃ ends, before relaxing and in one cell of its face, in O₂, Rh₂ at 0.3 Å, O₂ at 1.1 Å, Rh₂ at 1.9 Å"], "other_endings": [], "bonding": "shortest distance across 1.94 Å (Rh–O, the film's atom first); contacts within 1.17 times their covalent radii and 0.7 Å of both atoms' shortest: Rh–O 3.6 per nm² at 1.94–2.16 Å, O–Y 7.2 per nm² at 2.27–2.80 Å", "structure": {"cell_A": [[7.424, 0.0, 0.0], [0.0, 7.451, 0.0], [0.0, 0.0, 60.48]], "symbols": "O Y Y O O O O O O Y Y Ta Ta O O O O O O O Y Y Y Y O O O O O O O Y Y Ta Ta O O O O O O O Y Y Y Y O O O O O O O Y Y Ta Ta O O O O O O O Y Y Y Y O O O O O O O Y Y Ta Ta O O O O O O Y Y O O O Rh Rh O O Rh Rh O O O O Rh Rh O O Rh Rh O O O O Rh Rh O O Rh Rh O O O O Rh Rh O O Rh Rh O O O O Rh Rh O O Rh Rh O O O O Rh Rh O O Rh Rh O O O O Rh Rh O O Rh Rh O O O O Rh Rh O O Rh Rh O O O O Rh Rh O O Rh Rh O O O O Rh Rh O O Rh Rh O O O O Rh Rh O O Rh Rh O O O O Rh Rh O O Rh Rh O O O O Rh Rh O O Rh Rh O O O O Rh Rh O O Rh Rh O O", "substrate_atoms": 88, "positions_from_the_learned_potential_A": [[1.86, 7.44, 6.67], [1.82, 5.82, 7.95], [1.9, 1.61, 7.95], [1.86, 3.72, 8.69], [7.25, 5.87, 9.0], [3.88, 1.57, 8.99], [3.83, 5.86, 8.96], [7.31, 1.58, 8.95], [1.86, 7.45, 9.57], [3.6, 3.93, 10.22], [0.11, 3.52, 10.22], [3.77, 0.02, 10.13], [7.37, 7.42, 10.13], [5.57, 7.45, 10.9], [0.18, 1.53, 11.51], [3.53, 5.93, 11.51], [3.42, 1.3, 11.59], [0.3, 6.17, 11.6], [5.57, 3.73, 11.31], [1.85, 3.73, 11.57], [5.52, 1.73, 12.61], [5.62, 5.72, 12.61], [1.8, 1.94, 12.98], [1.91, 5.51, 12.98], [5.57, 0.0, 13.98], [1.86, 0.0, 14.08], [7.12, 2.35, 14.09], [4.02, 5.1, 14.09], [3.9, 2.2, 14.14], [7.24, 5.25, 14.14], [1.86, 3.73, 14.72], [3.71, 0.19, 15.43], [0.0, 7.26, 15.43], [3.71, 3.73, 15.43], [0.0, 3.72, 15.43], [5.57, 3.73, 16.13], [0.19, 5.25, 16.72], [3.52, 2.2, 16.72], [3.4, 5.1, 16.76], [0.31, 2.35, 16.76], [5.57, 0.0, 16.78], [1.86, 0.0, 16.88], [5.51, 5.46, 17.86], [5.62, 1.99, 17.86], [1.8, 5.72, 18.23], [1.91, 1.73, 18.23], [5.57, 3.73, 19.21], [1.86, 3.73, 19.31], [7.12, 6.08, 19.33], [4.02, 1.37, 19.33], [3.9, 5.93, 19.37], [7.24, 1.52, 19.37], [1.86, 0.0, 19.96], [3.71, 3.92, 20.66], [0.0, 3.53, 20.66], [3.71, 0.01, 20.66], [0.0, 7.44, 20.66], [5.57, 0.0, 21.37], [0.19, 1.52, 21.95], [3.52, 5.93, 21.95], [3.4, 1.37, 22.0], [0.31, 6.08, 22.0], [5.57, 3.73, 22.01], [1.86, 3.73, 22.12], [5.51, 1.83, 23.16], [5.58, 5.64, 23.09], [1.84, 2.04, 23.53], [1.93, 5.43, 23.48], [5.53, 7.44, 24.32], [1.86, 7.45, 24.59], [7.26, 2.17, 24.93], [3.95, 5.01, 24.47], [3.89, 2.35, 24.52], [7.23, 5.15, 24.57], [1.84, 3.78, 25.31], [3.8, 0.18, 25.72], [7.31, 7.28, 25.59], [3.65, 3.84, 26.08], [0.06, 3.82, 26.13], [5.57, 3.81, 26.31], [0.11, 5.54, 27.08], [3.48, 2.03, 26.94], [3.53, 5.68, 26.89], [0.0, 2.91, 27.92], [5.66, 0.18, 27.03], [5.52, 5.67, 28.03], [5.34, 1.98, 28.21], [4.33, 3.89, 28.45], [0.24, 4.18, 53.81], [6.57, 6.82, 53.81], [5.88, 4.98, 53.48], [5.77, 1.15, 53.48], [0.31, 1.52, 52.81], [5.52, 3.02, 52.81], [0.02, 7.05, 51.98], [7.42, 3.31, 51.99], [5.55, 0.41, 51.62], [6.62, 5.2, 51.63], [4.8, 3.33, 50.2], [0.0, 2.24, 50.2], [5.59, 1.46, 49.87], [1.86, 1.45, 49.87], [7.38, 4.89, 49.09], [5.87, 7.1, 49.1], [0.23, 3.08, 48.32], [3.96, 3.09, 48.32], [1.05, 1.21, 47.99], [5.82, 2.28, 47.99], [0.25, 4.14, 46.56], [6.62, 6.8, 46.56], [5.81, 4.95, 46.23], [5.8, 1.22, 46.24], [0.3, 1.51, 45.46], [5.53, 3.03, 45.46], [0.01, 7.03, 44.68], [0.03, 3.31, 44.68], [5.58, 0.39, 44.36], [6.64, 5.19, 44.35], [4.78, 3.32, 42.92], [0.01, 2.25, 42.92], [5.6, 1.45, 42.6], [1.87, 1.44, 42.59], [7.39, 4.89, 41.82], [5.87, 7.09, 41.82], [0.23, 3.08, 41.04], [3.96, 3.09, 41.04], [1.05, 1.21, 40.71], [5.82, 2.28, 40.71], [0.25, 4.14, 39.29], [6.62, 6.8, 39.28], [5.81, 4.95, 38.95], [5.8, 1.22, 38.96], [0.3, 1.51, 38.18], [5.53, 3.03, 38.18], [0.01, 7.03, 37.4], [0.03, 3.31, 37.4], [5.58, 0.39, 37.08], [6.64, 5.19, 37.07], [4.78, 3.32, 35.64], [0.01, 2.25, 35.64], [5.6, 1.45, 35.32], [1.87, 1.44, 35.32], [7.39, 4.88, 34.53], [5.87, 7.09, 34.55], [0.24, 3.07, 33.76], [3.96, 3.08, 33.78], [1.03, 1.2, 33.44], [5.83, 2.28, 33.41], [0.27, 4.08, 31.97], [6.65, 6.78, 32.01], [5.84, 4.93, 31.65], [5.83, 1.22, 31.65], [0.33, 1.52, 30.82], [5.53, 3.0, 30.77], [0.04, 7.05, 30.16], [0.1, 3.37, 30.03], [5.58, 0.31, 29.78], [6.75, 5.2, 29.85], [3.95, 0.46, 53.81], [2.86, 3.09, 53.81], [2.17, 1.26, 53.48], [2.06, 4.87, 53.48], [4.02, 5.24, 52.81], [1.81, 6.74, 52.81], [3.74, 3.33, 51.98], [3.71, 7.03, 51.99], [1.84, 4.13, 51.62], [2.91, 1.48, 51.63], [1.09, 7.05, 50.2], [3.71, 5.97, 50.2], [1.88, 5.18, 49.87], [5.58, 5.17, 49.87], [3.67, 1.17, 49.09], [2.15, 3.37, 49.1], [3.95, 6.81, 48.32], [0.25, 6.81, 48.32], [4.76, 4.93, 47.99], [2.11, 6.0, 47.99], [3.96, 0.42, 46.56], [2.9, 3.07, 46.56], [2.1, 1.23, 46.23], [2.09, 4.95, 46.24], [4.01, 5.24, 45.46], [1.82, 6.75, 45.46], [3.73, 3.31, 44.68], [3.74, 7.04, 44.68], [1.87, 4.12, 44.36], [2.92, 1.46, 44.35], [1.07, 7.05, 42.92], [3.73, 5.98, 42.92], [1.89, 5.17, 42.6], [5.58, 5.17, 42.59], [3.68, 1.16, 41.82], [2.16, 3.37, 41.82], [3.95, 6.81, 41.04], [0.25, 6.81, 41.04], [4.76, 4.93, 40.71], [2.11, 6.0, 40.71], [3.96, 0.42, 39.29], [2.9, 3.07, 39.28], [2.1, 1.23, 38.95], [2.09, 4.95, 38.96], [4.01, 5.24, 38.18], [1.82, 6.75, 38.18], [3.73, 3.31, 37.4], [3.74, 7.04, 37.4], [1.87, 4.12, 37.08], [2.92, 1.46, 37.07], [1.07, 7.05, 35.64], [3.73, 5.98, 35.64], [1.89, 5.17, 35.32], [5.58, 5.17, 35.32], [3.68, 1.16, 34.55], [2.16, 3.37, 34.56], [3.96, 6.8, 33.76], [0.25, 6.81, 33.77], [4.75, 4.92, 33.43], [2.12, 6.01, 33.45], [4.01, 0.41, 32.02], [2.89, 3.06, 32.06], [2.11, 1.24, 31.68], [2.09, 4.94, 31.68], [4.01, 5.28, 30.87], [1.82, 6.76, 30.89], [3.64, 3.36, 30.18], [3.68, 7.11, 30.15], [1.88, 4.16, 29.84], [2.96, 1.49, 29.83]], "relaxed_positions_A": [[1.86, 7.44, 6.67], [1.82, 5.82, 7.95], [1.9, 1.61, 7.95], [1.86, 3.72, 8.69], [7.25, 5.87, 9.0], [3.88, 1.57, 8.99], [3.83, 5.86, 8.96], [7.31, 1.58, 8.95], [1.86, 7.45, 9.57], [3.6, 3.93, 10.22], [0.11, 3.52, 10.22], [3.77, 0.02, 10.13], [7.37, 7.42, 10.13], [5.57, 7.45, 10.9], [0.18, 1.53, 11.51], [3.53, 5.93, 11.51], [3.42, 1.3, 11.59], [0.3, 6.17, 11.6], [5.57, 3.73, 11.31], [1.85, 3.73, 11.57], [5.52, 1.73, 12.61], [5.62, 5.72, 12.61], [1.8, 1.94, 12.98], [1.91, 5.51, 12.98], [5.57, 0.0, 13.98], [1.86, 0.0, 14.08], [7.12, 2.35, 14.09], [4.02, 5.1, 14.09], [3.9, 2.2, 14.14], [7.24, 5.25, 14.14], [1.86, 3.73, 14.72], [3.71, 0.19, 15.43], [0.0, 7.26, 15.43], [3.71, 3.73, 15.43], [0.0, 3.72, 15.43], [5.57, 3.73, 16.13], [0.19, 5.25, 16.72], [3.52, 2.2, 16.72], [3.4, 5.1, 16.76], [0.31, 2.35, 16.76], [5.57, 0.0, 16.78], [1.86, 0.0, 16.88], [5.51, 5.46, 17.86], [5.62, 1.99, 17.86], [1.8, 5.72, 18.23], [1.91, 1.73, 18.23], [5.57, 3.73, 19.21], [1.86, 3.73, 19.31], [7.12, 6.08, 19.33], [4.02, 1.37, 19.33], [3.9, 5.93, 19.37], [7.24, 1.52, 19.37], [1.86, 0.0, 19.96], [3.71, 3.92, 20.66], [0.0, 3.53, 20.66], [3.71, 0.01, 20.66], [0.0, 7.44, 20.66], [5.57, 0.0, 21.37], [0.19, 1.52, 21.95], [3.52, 5.93, 21.95], [3.4, 1.37, 22.0], [0.31, 6.08, 22.0], [5.57, 3.73, 22.01], [1.86, 3.73, 22.12], [5.51, 1.81, 23.11], [5.58, 5.65, 23.05], [1.84, 2.04, 23.51], [1.93, 5.43, 23.47], [5.53, 7.44, 24.31], [1.86, 7.45, 24.58], [7.26, 2.18, 24.93], [3.97, 4.98, 24.43], [3.9, 2.33, 24.51], [7.22, 5.16, 24.58], [1.84, 3.79, 25.3], [3.8, 0.21, 25.7], [7.3, 7.29, 25.59], [3.67, 3.84, 26.03], [0.06, 3.84, 26.11], [5.57, 3.81, 26.34], [0.11, 5.56, 27.08], [3.48, 2.05, 26.93], [3.55, 5.67, 26.84], [0.03, 2.92, 27.92], [5.65, 0.19, 27.03], [5.51, 5.66, 28.02], [5.36, 2.02, 28.18], [4.34, 3.9, 28.47], [0.23, 4.17, 53.8], [6.56, 6.8, 53.8], [5.87, 4.97, 53.47], [5.76, 1.13, 53.46], [0.3, 1.5, 52.8], [5.51, 3.0, 52.8], [0.01, 7.04, 51.97], [7.41, 3.29, 51.98], [5.54, 0.4, 51.61], [6.61, 5.19, 51.62], [4.79, 3.31, 50.19], [-0.01, 2.23, 50.19], [5.58, 1.44, 49.86], [1.85, 1.43, 49.86], [7.37, 4.88, 49.08], [5.86, 7.08, 49.09], [0.22, 3.07, 48.31], [3.95, 3.08, 48.31], [1.04, 1.19, 47.98], [5.81, 2.27, 47.98], [0.24, 4.13, 46.55], [6.61, 6.78, 46.55], [5.8, 4.94, 46.22], [5.79, 1.21, 46.23], [0.29, 1.5, 45.44], [5.52, 3.01, 45.45], [0.0, 7.02, 44.67], [0.02, 3.3, 44.67], [5.57, 0.38, 44.35], [6.63, 5.18, 44.34], [4.77, 3.31, 42.91], [0.0, 2.24, 42.91], [5.59, 1.44, 42.59], [1.86, 1.43, 42.58], [7.38, 4.88, 41.81], [5.86, 7.08, 41.81], [0.22, 3.07, 41.03], [3.95, 3.08, 41.03], [1.04, 1.19, 40.7], [5.81, 2.27, 40.7], [0.24, 4.13, 39.28], [6.61, 6.78, 39.27], [5.8, 4.94, 38.94], [5.79, 1.21, 38.95], [0.29, 1.5, 38.17], [5.52, 3.01, 38.17], [0.0, 7.02, 37.39], [0.02, 3.3, 37.39], [5.57, 0.38, 37.07], [6.63, 5.18, 37.06], [4.77, 3.31, 35.63], [0.0, 2.24, 35.63], [5.59, 1.44, 35.31], [1.86, 1.43, 35.31], [7.38, 4.87, 34.53], [5.87, 7.08, 34.53], [0.23, 3.06, 33.75], [3.94, 3.06, 33.77], [1.01, 1.19, 33.44], [5.82, 2.28, 33.41], [0.25, 4.08, 31.99], [6.63, 6.77, 32.01], [5.82, 4.91, 31.66], [5.82, 1.22, 31.65], [0.31, 1.52, 30.83], [5.51, 3.0, 30.8], [0.02, 7.05, 30.17], [0.1, 3.37, 30.03], [5.57, 0.31, 29.78], [6.74, 5.19, 29.86], [3.94, 0.44, 53.8], [2.85, 3.08, 53.8], [2.16, 1.25, 53.47], [2.05, 4.86, 53.46], [4.01, 5.23, 52.8], [1.8, 6.73, 52.8], [3.73, 3.32, 51.97], [3.7, 7.02, 51.98], [1.83, 4.12, 51.61], [2.9, 1.47, 51.62], [1.08, 7.04, 50.19], [3.7, 5.95, 50.19], [1.87, 5.17, 49.86], [5.57, 5.16, 49.86], [3.66, 1.15, 49.08], [2.14, 3.36, 49.09], [3.94, 6.8, 48.31], [0.24, 6.8, 48.31], [4.75, 4.92, 47.98], [2.1, 5.99, 47.98], [3.95, 0.41, 46.55], [2.89, 3.06, 46.55], [2.09, 1.22, 46.22], [2.08, 4.93, 46.23], [4.0, 5.22, 45.44], [1.81, 6.74, 45.45], [3.72, 3.29, 44.67], [3.73, 7.03, 44.67], [1.86, 4.11, 44.35], [2.91, 1.45, 44.34], [1.06, 7.04, 42.91], [3.72, 5.97, 42.91], [1.88, 5.16, 42.59], [5.57, 5.15, 42.58], [3.67, 1.15, 41.81], [2.15, 3.36, 41.81], [3.94, 6.8, 41.03], [0.24, 6.8, 41.03], [4.75, 4.92, 40.7], [2.1, 5.99, 40.7], [3.95, 0.41, 39.28], [2.89, 3.06, 39.27], [2.09, 1.22, 38.94], [2.08, 4.93, 38.95], [4.0, 5.22, 38.17], [1.81, 6.74, 38.17], [3.72, 3.29, 37.39], [3.73, 7.03, 37.39], [1.86, 4.11, 37.07], [2.91, 1.45, 37.06], [1.06, 7.04, 35.63], [3.72, 5.97, 35.63], [1.88, 5.16, 35.31], [5.57, 5.15, 35.31], [3.67, 1.13, 34.53], [2.15, 3.35, 34.55], [3.96, 6.78, 33.75], [0.25, 6.79, 33.76], [4.73, 4.9, 33.42], [2.11, 6.01, 33.45], [4.0, 0.39, 32.02], [2.85, 3.04, 32.06], [2.08, 1.22, 31.68], [2.08, 4.93, 31.69], [4.0, 5.25, 30.89], [1.8, 6.75, 30.92], [3.63, 3.33, 30.19], [3.66, 7.1, 30.17], [1.88, 4.14, 29.85], [2.94, 1.47, 29.85]], "largest_force_eV_per_A": 0.04}, "notes_on_the_results": {"warnings": ["Y₃TaO₇'s bare levels, and so the dipole, are those of its partly filled plane, and may be far from a real surface's. So may the line-up, where the crystals hardly bond.", "The joined cell has rearranged, moving an atom of O in Y₃TaO₇ by 1.7 Å, and another search could end elsewhere."]}, "run_times": ["structure search with the learned potential PET-MAD and D3 (228 atoms): 517 s on 16 vCPUs (AMD EPYC).", "r²SCAN+rVV10 potentials and edges of a bulk crystal in our DFT code, 2 runs (20 to 22 atoms): 10 to 15 s each on 16 vCPUs (AMD EPYC).", "HSE06 band edges of a bulk crystal in our DFT code, 2 runs (20 to 22 atoms): 6 to 13 s each on 60 vCPUs (AMD EPYC).", "r²SCAN+rVV10 relaxation of a slab in our DFT code, 3 runs (88 to 228 atoms): 44 to 785 s each on 16 vCPUs (AMD EPYC, Intel Xeon).", "r²SCAN+rVV10 single point of a slab in our DFT code (228 atoms): 1,793 s on 60 vCPUs (Intel Xeon).", "r²SCAN+rVV10 single point of a slab in our DFT code, 2 runs (88 to 140 atoms): 72 to 99 s each on 16 vCPUs (AMD EPYC)."]}